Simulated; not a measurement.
{"material": "P6₃/mmc Ti₂InN(0001) on P4₁2₁2 TeO₂(100)", "family": "metals on semiconductors and insulators", "design": {"substrate": "TeO2", "film": "Ti2InN", "fit": 1}, "method": "One abrupt interface between two stoichiometric slabs in vacuum, at 0 K, with the film strained to the substrate. Each crystal was relaxed beforehand in r²SCAN+rVV10 in VASP. The learned potential PET-MAD ranked its faces and endings, and with D3 chose the arrangement, and but for a ferromagnet set the film's thinning and inner displacements and each slab's far face, which DFT holds as they are. r²SCAN+rVV10 in our DFT code (PAW, 480 eV, dipole correction) relaxed up to 6 Å on each side of the interface, and the same atoms of each slab alone, for up to three pairs of endings. The values are those of the pair with the highest work of separation less what its two cuts cost in the potential. Band edges are those of the unstrained bulk crystals in HSE06, plus any spin–orbit shift from r²SCAN in VASP, lined up by the atoms' potentials in each slab's middle, and followed to the interface along any field there.", "check_against_measurements": {"summary": "The barriers were compared with published measurements on 249 pairs, whatever face was measured and with a pair's two barriers related by its measured gap, and were 0.45 eV off for electrons and 0.53 for holes (root mean square), with the largest misses on wide gaps. Their differences between two substrates under one metal beat predicting none, though for electrons only narrowly without the gaps of over 5 eV, but those between two metals on one substrate didn't: they were 0.44 eV off against 0.38, though 70% of those measured at 0.2 eV or more had the right sign. The works were compared with those of 62 pairs, mostly from liquid drops on ceramics or glass and then raised by 28% (the median by which the solid metals' calculated surface energies exceed their liquids' measured surface tensions), and were 0.76 J/m² too high on average, most of all on nitrides, SiC and diamond, and their differences were worse than predicting none (1.04 against 0.54 J/m²). The dipole is unchecked. Where two metals' barriers were calculated to differ by 0.65 eV or more, the measured difference was typically a third of that, so a ranking of metals is the calculation's, and may not hold in real contacts. The 25 electron barriers that were calculated at 0.6 eV or less, with 1.5 eV or more for holes, were 0.5 eV too low on average. About a fifth of the library was added after this comparison: most of its magnets, ordered alloys and semimetals, every crystal of over 24 atoms, and those with Pr, Nd or a noble gas. Eleven electron barriers with those metals, seven of them Cr's, were then 0.77 eV off, or 0.43 without Cr on BN, which was 2.2 eV too low. Three more were stopped unfinished.", "properties": {"electron barrier": {"bar": "missed, with an error in a change of substrate of 0.63 eV, against a bar of 0.40 and 1.31 for predicting no change", "least_change_taken_as_resolved": "0.65 eV"}, "hole barrier": {"bar": "missed, with an error in a change of substrate of 0.80 eV, against a bar of 0.40 and 1.71 for predicting no change", "least_change_taken_as_resolved": "0.8 eV"}}, "failed": {"a barrier's change between two metals on one substrate": "an error of 0.44 eV, against a bar of 0.40 and 0.38 for predicting no change", "work of separation": "an error in a change of 1.04 J/m², against a bar of 0.45 and 0.54 for predicting no change"}}, "warnings": ["Nothing tests whether the two crystals would react, or whether this interface could be grown. Other faces, endings or oxygen contents can give very different values."], "caution": "Some of these results are doubtful; see the notes after them.", "substrate": {"formula": "TeO2", "space_group": "P4_12_12", "lattice_lengths_A": [4.776, 4.776, 7.6], "face": "(100)", "cells_in_the_ending": 1, "outer_planes_before_relaxing": "Te, O at 0.5 Å, O₂ at 1.1 Å, O at 1.6 Å", "hse06_gap_eV": 4.13, "spin_orbit_coupling_included": true, "bare_ionisation_energy_eV": 6.53, "bare_electron_affinity_eV": 2.41}, "film": {"formula": "Ti2InN", "space_group": "P6_3/mmc", "lattice_lengths_A": [3.065, 3.065, 13.999], "face": "(0001)", "cells_in_the_ending": 1, "outer_planes_before_relaxing": "Ti, N at 1.1 Å, Ti at 2.2 Å", "bare_work_function_eV": 4.86}, "fit": "9 cells of Ti₂InN(0001) on 2 of TeO₂(100), with [11-20] along [011], in 72.6 Å² and 168 atoms; the film is strained by +3.9% and −4.6% in the plane and +0.4% along its normal", "values": {"electron_barrier_eV": 1.71, "hole_barrier_eV": 2.41, "work_of_separation_J_per_m2": 6.19, "shortest_distance_across_A": 1.92, "interface_dipole_eV": 0.74}, "standard_errors": {}, "definitions": {"electron_barrier_eV": "The substrate's conduction edge less the Fermi level.", "hole_barrier_eV": "The Fermi level less the substrate's valence edge.", "work_of_separation_J_per_m2": "The energy to part the interface into two relaxed slabs, with the film still strained.", "shortest_distance_across_A": "The shortest distance between an atom of the substrate and one of the film.", "interface_dipole_eV": "How far joining raises the film's levels against the substrate's, from where a common vacuum level puts them."}, "search": ["the learned potential PET-MAD, with D3's dispersion, relaxed 32 placings of 2 pairs of endings, and has a work of separation of 6.60 J/m² for this one", "TeO₂ ends, before relaxing and in one cell of its face, in Te, O at 0.5 Å, O₂ at 1.1 Å, O at 1.6 Å", "Ti₂InN ends, before relaxing and in one cell of its face, in Ti, N at 1.1 Å, Ti at 2.2 Å"], "other_endings": [], "bonding": "shortest distance across 1.92 Å (Ti–O, the film's atom first); contacts within 1.17 times their covalent radii and 0.7 Å of both atoms' shortest: Ti–O 24.8 per nm² at 1.92–2.14 Å", "structure": {"cell_A": [[4.776, 7.6, 0.0], [-4.776, 7.6, 0.0], [0.0, 0.0, 46.08]], "symbols": "Te O O O O Te Te O O O O Te Te O O O O Te Te O O O O Te Te O O O O Te Te O O O O Te Te O O O O Te Te O O O O Te Te O O O O Te Te O O O O Te Te O O O O Te Te O O O O Te Te O O O O Te Te O O O O Te Te O O O O Te Te O O O O Te In Ti N Ti In Ti N Ti In Ti N Ti In Ti N Ti In Ti N Ti In Ti N Ti In Ti N Ti In Ti N Ti In Ti N Ti In Ti N Ti In Ti N Ti In Ti N Ti In Ti N Ti In Ti N Ti In Ti N Ti In Ti N Ti In Ti N Ti In Ti N Ti", "substrate_atoms": 96, "positions_from_the_learned_potential_A": [[-0.1, 7.51, 6.84], [3.18, 6.4, 7.02], [1.65, 4.14, 7.81], [-0.72, 9.11, 7.58], [0.88, 6.99, 8.4], [2.24, 5.55, 8.8], [-2.3, 9.63, 9.05], [-1.15, 11.01, 9.64], [0.72, 5.25, 10.23], [-1.66, 8.18, 10.14], [1.24, 2.41, 10.7], [0.12, 3.82, 11.3], [-0.13, 7.61, 11.46], [3.52, 6.19, 12.01], [1.73, 4.29, 12.56], [-0.66, 9.01, 12.64], [1.16, 7.11, 13.14], [2.28, 5.7, 13.69], [-2.28, 9.5, 13.9], [-1.16, 10.91, 14.45], [0.66, 5.21, 14.95], [-1.73, 8.09, 15.03], [1.23, 2.39, 15.53], [0.11, 3.8, 16.07], [-0.11, 7.6, 16.29], [3.54, 6.19, 16.84], [1.73, 4.29, 17.34], [-0.66, 9.01, 17.42], [1.16, 7.11, 17.91], [2.28, 5.7, 18.46], [-2.28, 9.5, 18.68], [-1.16, 10.91, 19.23], [0.66, 5.21, 19.73], [-1.73, 8.09, 19.8], [1.21, 2.36, 20.33], [0.14, 3.82, 20.88], [-0.07, 7.83, 21.17], [3.4, 6.16, 21.48], [1.58, 4.39, 22.28], [-0.74, 9.23, 22.17], [0.89, 7.11, 22.79], [2.36, 5.88, 23.18], [-1.29, 10.46, 24.8], [-0.98, 12.02, 23.73], [1.3, 6.27, 26.55], [-0.34, 8.66, 26.59], [-3.53, 8.78, 26.52], [0.47, 4.22, 25.28], [4.68, 7.51, 6.84], [-1.59, 6.4, 7.02], [1.65, 11.74, 7.81], [-0.72, 1.51, 7.58], [-3.89, 6.99, 8.4], [-2.53, 5.55, 8.8], [2.48, 9.63, 9.05], [-1.15, 3.41, 9.64], [0.72, 12.85, 10.23], [3.12, 8.18, 10.14], [1.24, 10.01, 10.7], [0.12, 11.42, 11.3], [4.64, 7.61, 11.46], [-1.26, 6.19, 12.01], [1.73, 11.89, 12.56], [-0.66, 1.41, 12.64], [-3.62, 7.11, 13.14], [-2.5, 5.7, 13.69], [2.5, 9.5, 13.9], [-1.16, 3.31, 14.45], [0.66, 12.81, 14.95], [3.04, 8.09, 15.03], [1.23, 9.99, 15.53], [0.11, 11.4, 16.07], [4.67, 7.6, 16.29], [-1.23, 6.19, 16.84], [1.73, 11.89, 17.34], [-0.66, 1.41, 17.42], [-3.62, 7.11, 17.91], [-2.5, 5.7, 18.46], [2.5, 9.5, 18.68], [-1.16, 3.31, 19.23], [0.66, 12.81, 19.73], [3.04, 8.09, 19.8], [1.19, 9.96, 20.24], [0.08, 11.35, 20.88], [4.67, 7.53, 20.91], [-1.33, 6.27, 21.51], [1.87, 11.75, 22.1], [-0.62, 1.19, 22.26], [-3.81, 6.78, 22.7], [-2.32, 5.66, 23.02], [0.31, 1.03, 24.07], [-0.59, 2.76, 24.44], [-1.93, 6.29, 26.56], [-0.36, 13.85, 26.56], [2.87, 8.67, 26.61], [1.46, 11.24, 25.5], [1.28, 11.32, 39.24], [1.27, 13.01, 36.77], [-0.32, 12.17, 35.66], [1.27, 11.34, 34.55], [1.27, 13.05, 32.19], [1.27, 11.35, 29.82], [-0.32, 12.17, 28.7], [1.25, 13.07, 27.5], [2.88, 8.79, 39.24], [2.87, 10.48, 36.77], [1.27, 9.64, 35.66], [2.86, 8.81, 34.55], [2.86, 10.51, 32.19], [2.87, 8.78, 29.86], [1.27, 9.62, 28.74], [2.82, 10.37, 27.64], [-0.31, 13.85, 39.24], [4.46, 7.94, 36.77], [2.86, 7.11, 35.66], [-0.32, 13.88, 34.55], [4.45, 7.98, 32.19], [-0.31, 13.85, 29.85], [2.87, 7.07, 28.76], [4.46, 7.96, 27.51], [-1.9, 6.25, 39.24], [-1.91, 7.94, 36.77], [-3.5, 7.11, 35.66], [-1.91, 6.28, 34.55], [-1.91, 7.98, 32.19], [-1.93, 6.25, 29.85], [-3.52, 7.11, 28.76], [-1.93, 7.94, 27.56], [-0.31, 3.72, 39.24], [-0.32, 5.41, 36.77], [-1.91, 4.57, 35.66], [-0.32, 3.74, 34.55], [-0.32, 5.45, 32.19], [-0.33, 3.74, 29.81], [-1.93, 4.57, 28.71], [-0.4, 5.49, 27.56], [-3.49, 8.79, 39.24], [1.27, 2.88, 36.77], [-0.32, 2.04, 35.66], [-3.5, 8.81, 34.55], [1.27, 2.91, 32.19], [-3.51, 8.81, 29.85], [-0.3, 2.04, 28.72], [1.34, 2.86, 27.57], [-0.31, 8.79, 39.24], [-0.32, 10.48, 36.77], [-1.91, 9.64, 35.66], [-0.32, 8.81, 34.55], [-0.32, 10.51, 32.19], [-0.32, 8.8, 29.85], [-1.91, 9.65, 28.74], [-0.33, 10.43, 27.57], [1.28, 6.25, 39.24], [1.27, 7.94, 36.77], [-0.32, 7.11, 35.66], [1.27, 6.28, 34.55], [1.27, 7.98, 32.19], [1.26, 6.25, 29.85], [-0.34, 7.1, 28.78], [1.26, 7.97, 27.46], [-1.9, 11.32, 39.24], [2.87, 5.41, 36.77], [1.27, 4.57, 35.66], [-1.91, 11.34, 34.55], [2.86, 5.45, 32.19], [-1.91, 11.36, 29.82], [1.26, 4.59, 28.73], [2.88, 5.5, 27.53]], "relaxed_positions_A": [[-0.1, 7.51, 6.84], [3.18, 6.4, 7.02], [1.65, 4.14, 7.81], [-0.72, 9.11, 7.58], [0.88, 6.99, 8.4], [2.24, 5.55, 8.8], [-2.3, 9.63, 9.05], [-1.15, 11.01, 9.64], [0.72, 5.25, 10.23], [-1.66, 8.18, 10.14], [1.24, 2.41, 10.7], [0.12, 3.82, 11.3], [-0.13, 7.61, 11.46], [3.52, 6.19, 12.01], [1.73, 4.29, 12.56], [-0.66, 9.01, 12.64], [1.16, 7.11, 13.14], [2.28, 5.7, 13.69], [-2.28, 9.5, 13.9], [-1.16, 10.91, 14.45], [0.66, 5.21, 14.95], [-1.73, 8.09, 15.03], [1.23, 2.39, 15.53], [0.11, 3.8, 16.07], [-0.11, 7.6, 16.29], [3.54, 6.19, 16.84], [1.73, 4.29, 17.34], [-0.66, 9.01, 17.42], [1.16, 7.11, 17.91], [2.28, 5.7, 18.46], [-2.28, 9.5, 18.68], [-1.16, 10.91, 19.23], [0.66, 5.21, 19.73], [-1.73, 8.09, 19.8], [1.24, 2.39, 20.34], [0.11, 3.81, 20.86], [-0.02, 7.82, 21.12], [3.39, 6.19, 21.54], [1.45, 4.47, 22.32], [-0.66, 9.29, 22.01], [0.95, 7.23, 22.75], [2.32, 5.9, 23.19], [-1.21, 10.42, 24.87], [-1.07, 11.99, 23.77], [1.29, 6.31, 26.67], [-0.37, 8.73, 26.69], [-3.56, 8.79, 26.66], [0.34, 4.21, 25.42], [4.68, 7.51, 6.84], [-1.59, 6.4, 7.02], [1.65, 11.74, 7.81], [-0.72, 1.51, 7.58], [-3.89, 6.99, 8.4], [-2.53, 5.55, 8.8], [2.48, 9.63, 9.05], [-1.15, 3.41, 9.64], [0.72, 12.85, 10.23], [3.12, 8.18, 10.14], [1.24, 10.01, 10.7], [0.12, 11.42, 11.3], [4.64, 7.61, 11.46], [-1.26, 6.19, 12.01], [1.73, 11.89, 12.56], [-0.66, 1.41, 12.64], [-3.62, 7.11, 13.14], [-2.5, 5.7, 13.69], [2.5, 9.5, 13.9], [-1.16, 3.31, 14.45], [0.66, 12.81, 14.95], [3.04, 8.09, 15.03], [1.23, 9.99, 15.53], [0.11, 11.4, 16.07], [4.67, 7.6, 16.29], [-1.23, 6.19, 16.84], [1.73, 11.89, 17.34], [-0.66, 1.41, 17.42], [-3.62, 7.11, 17.91], [-2.5, 5.7, 18.46], [2.5, 9.5, 18.68], [-1.16, 3.31, 19.23], [0.66, 12.81, 19.73], [3.04, 8.09, 19.8], [1.26, 9.99, 20.25], [0.08, 11.32, 20.87], [4.65, 7.54, 20.94], [-1.28, 6.29, 21.54], [1.86, 11.79, 22.15], [-0.61, 1.23, 22.26], [-3.78, 6.84, 22.67], [-2.33, 5.7, 23.02], [0.24, 1.07, 24.1], [-0.67, 2.78, 24.45], [-1.96, 6.35, 26.68], [-0.39, 13.91, 26.69], [2.86, 8.73, 26.73], [1.41, 11.3, 25.58], [1.26, 11.41, 39.41], [1.25, 13.1, 36.94], [-0.34, 12.26, 35.83], [1.25, 11.43, 34.72], [1.25, 13.14, 32.36], [1.24, 11.41, 29.94], [-0.35, 12.23, 28.84], [1.22, 13.17, 27.66], [2.85, 8.88, 39.41], [2.84, 10.57, 36.94], [1.25, 9.73, 35.83], [2.84, 8.9, 34.72], [2.84, 10.6, 32.36], [2.84, 8.85, 29.98], [1.24, 9.69, 28.86], [2.8, 10.43, 27.74], [-0.33, 13.94, 39.41], [4.44, 8.03, 36.94], [2.84, 7.2, 35.83], [-0.34, 13.97, 34.72], [4.43, 8.07, 32.36], [-0.33, 13.9, 30.0], [2.84, 7.14, 28.91], [4.43, 8.01, 27.64], [-1.92, 6.34, 39.41], [-1.93, 8.03, 36.94], [-3.52, 7.2, 35.83], [-1.93, 6.37, 34.72], [-1.93, 8.07, 32.36], [-1.94, 6.3, 29.99], [-3.54, 7.17, 28.9], [-1.98, 8.01, 27.66], [-0.33, 3.81, 39.41], [-0.34, 5.5, 36.94], [-1.93, 4.66, 35.83], [-0.34, 3.83, 34.72], [-0.34, 5.54, 32.36], [-0.34, 3.8, 29.94], [-1.96, 4.63, 28.85], [-0.43, 5.57, 27.71], [-3.51, 8.88, 39.41], [1.25, 2.97, 36.94], [-0.34, 2.13, 35.83], [-3.53, 8.9, 34.72], [1.25, 3.0, 32.36], [-3.52, 8.86, 29.99], [-0.31, 2.1, 28.86], [1.27, 2.89, 27.73], [-0.33, 8.88, 39.41], [-0.34, 10.57, 36.94], [-1.93, 9.73, 35.83], [-0.34, 8.9, 34.72], [-0.34, 10.6, 32.36], [-0.34, 8.86, 29.98], [-1.93, 9.71, 28.87], [-0.34, 10.49, 27.71], [1.26, 6.34, 39.41], [1.25, 8.03, 36.94], [-0.34, 7.2, 35.83], [1.25, 6.37, 34.72], [1.25, 8.07, 32.36], [1.25, 6.3, 29.99], [-0.34, 7.17, 28.9], [1.22, 8.02, 27.57], [-1.92, 11.41, 39.41], [2.84, 5.5, 36.94], [1.25, 4.66, 35.83], [-1.93, 11.43, 34.72], [2.84, 5.54, 32.36], [-1.94, 11.4, 29.95], [1.25, 4.64, 28.85], [2.84, 5.59, 27.67]], "largest_force_eV_per_A": 0.048}, "notes_on_the_results": {"known_limit": "An outer plane is only partly filled on TeO₂(100) (which keeps Te of a plane of Te₂). Such a face's bare levels may be far from a real surface's, and so may the line-up where the crystals hardly bond. The crystals have begun to react or mix, which the values include, where atoms have lost at least half of their shortest bonds to their own crystal and are bonded to the other: 3 Te of TeO₂ (from O to Ti) and 6 O of TeO₂ (from Te to Ti). Against measurements of liquid metals on crystals with a gap, this method's works of separation did worse than predicting no change. They are those of ideal, clean faces, and can be many times the measured ones, above all on diamond, SiC and nitrides.", "warnings": ["The interface has rearranged, moving an atom of O in TeO₂ by 3.3 Å. The work includes that, and another search could end elsewhere."]}, "run_times": ["structure search with the learned potential PET-MAD and D3 (168 atoms): 582 s on 16 vCPUs (AMD EPYC).", "r²SCAN+rVV10 potentials and edges of a bulk crystal in our DFT code (12 atoms): 5 s on 16 vCPUs (AMD EPYC).", "HSE06 band edges of a bulk crystal in our DFT code (12 atoms): 10 s on 16 vCPUs (AMD EPYC).", "r²SCAN+rVV10 relaxation of a slab in our DFT code, 3 runs (72 to 168 atoms): 45 to 483 s each on 16 vCPUs (AMD EPYC).", "r²SCAN+rVV10 single point of a slab in our DFT code, 3 runs (72 to 168 atoms): 28 to 413 s each on 16 vCPUs (AMD EPYC)."]}